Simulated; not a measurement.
{"material": "C2/m Ga₄GeO₈(20-1) on Pnnm RuAs₂(010)", "family": "junctions of semiconductors and insulators", "design": {"substrate": "RuAs2", "film": "Ga4GeO8", "fit": 1}, "method": "One abrupt interface between two stoichiometric slabs in vacuum, at 0 K, with the film strained to the substrate. Indices are on the axes of each space group's standard setting. Each crystal was relaxed beforehand in r²SCAN+rVV10 in VASP. The learned potential PET-MAD ranked its faces and endings, and with D3 chose the arrangement, and but for magnetic metals and some other magnets set the film's thinning and inner displacements and each slab's far face, which DFT holds as they are. r²SCAN+rVV10 in our DFT code (PAW, 480 eV, dipole correction) relaxed up to 6 Å on each side of the interface, and the same atoms of each slab alone, for up to three pairs of endings. The values are those of the pair with the highest work of separation less the cost of its two cuts, which is the potential's less what the bare slabs gain in DFT. Band edges are those of the unstrained bulk crystals in HSE06, plus any spin–orbit shift from r²SCAN in VASP, lined up by the atoms' potentials in each slab's middle, and followed to the interface along any field there.", "check_against_measurements": {"summary": "The valence offsets were compared with published measurements on 103 pairs, whatever face was measured, and the conduction offsets on 40, many of them derived from measured gaps. They were 0.91 and 0.93 eV off (root mean square). Half of the valence offsets were within 0.38 eV, but 19 missed by over 1 eV, and the worst by 3.9 eV. Sorted afterwards, those with a face that is said to be made neutral by a partly filled plane, or with a warning of a field, did no better than predicting no change, and those with a gap of over 6 eV were about 1.2 eV off. The work and the dipole are unchecked. About a fifth of the library was added after this comparison: most of its magnets, ordered alloys and semimetals, every crystal of over 24 atoms, and those with Pr, Nd or a noble gas.", "properties": {"valence offset": {"bar": "missed, with a mean error in a change of 0.92 eV, against a bar of 0.35 and 1.76 for predicting no change", "least_change_taken_as_resolved": "0.95 eV"}, "conduction offset": {"bar": "missed, with a mean error in a change of 0.70 eV, against a bar of 0.35 and 1.42 for predicting no change", "least_change_taken_as_resolved": "0.95 eV"}}}, "known_limit": "Our DFT code often warns that a k-mesh, which is shifted off Γ, lacks the crystal's symmetry. For 107 bulk crystals with that warning, the HSE06 gaps were within 0.1 eV of VASP's. Its effect on the slabs is untested.", "warnings": ["Nothing tests how far the two crystals would react in time, or whether this interface could be grown. Other faces, endings or oxygen contents can give very different values."], "caution": "Some of these results are doubtful; see the notes after them.", "substrate": {"formula": "RuAs2", "space_group": "Pnnm", "lattice_lengths_A": [5.427, 6.193, 2.992], "face": "(010)", "cells_in_the_ending": 1, "outer_planes_before_relaxing": "As, Ru at 0.8 Å, As at 1.7 Å", "on_the_relaxed_bare_face": "each element's outermost atom lies at a depth of 0.0 Å for As and 1.0 Å for Ru", "hse06_gap_eV": 1.0, "r2scan_rvv10_gap_without_spin_orbit_coupling_eV": 0.62, "spin_orbit_coupling_included": true, "bare_ionisation_energy_eV": 5.89, "bare_electron_affinity_eV": 4.89}, "film": {"formula": "Ga4GeO8", "space_group": "C2/m", "lattice_lengths_A": [12.183, 3.007, 9.402], "face": "(20-1)", "cells_in_the_ending": 1, "outer_planes_before_relaxing": "O, Ga at 1.0 Å, GaO₂ at 2.2 Å, O at 2.6 Å", "on_the_relaxed_bare_face": "each element's outermost atom lies at a depth of 0.0 Å for O, 0.8 Å for Ga and 3.0 Å for Ge", "note": "The lattice lengths are the unstrained crystal's, and the bare levels the strained film's.", "hse06_gap_eV": 4.25, "r2scan_rvv10_gap_without_spin_orbit_coupling_eV": 3.02, "spin_orbit_coupling_included": true, "bare_ionisation_energy_eV": 9.78, "bare_electron_affinity_eV": 5.53}, "fit": "2 cells of Ga₄GeO₈(20-1) on 3 of RuAs₂(010), with [010] along [101], in 48.7 Å² and 150 atoms; the film is strained by +4.6% and +0.3% in the plane and −2.3% along its normal", "values": {"valence_offset_eV": -3.51, "conduction_offset_eV": -0.26, "work_of_separation_J_per_m2": 0.5, "shortest_distance_across_A": 1.92, "interface_dipole_eV": 0.39, "alignment": "staggered (type II), with the lower conduction edge in Ga₄GeO₈ and the higher valence edge in RuAs₂"}, "standard_errors": {}, "definitions": {"valence_offset_eV": "The film's valence edge less the substrate's.", "conduction_offset_eV": "The film's conduction edge less the substrate's.", "work_of_separation_J_per_m2": "The energy to part the interface into two relaxed slabs, with the film still strained.", "shortest_distance_across_A": "The shortest distance between an atom of the substrate and one of the film.", "interface_dipole_eV": "How far joining raises the film's levels against the substrate's, from where a common vacuum level puts them."}, "search": ["the learned potential PET-MAD, with D3's dispersion, relaxed 32 placings, and has a work of separation of 0.82 J/m² for this one", "RuAs₂ ends, before relaxing and in one cell of its face, in As, Ru at 0.8 Å, As at 1.7 Å", "Ga₄GeO₈ ends, before relaxing and in one cell of its face, in O, Ga at 1.0 Å, GaO₂ at 2.2 Å, O at 2.6 Å"], "other_endings": [], "bonding": "shortest distance across 1.92 Å (O–As, the film's atom first); contacts within 1.17 times their covalent radii and 0.7 Å of both atoms' shortest: O–As 2.1 per nm² at 1.92 Å, O–Ru 2.1 per nm² at 2.29 Å", "structure": {"cell_A": [[2.992, 5.427, 0.0], [-5.983, 5.427, 0.0], [0.0, 0.0, 56.0]], "symbols": "As Ru As As Ru As As Ru As As Ru As As Ru As As Ru As As Ru As As Ru As As Ru As As Ru As As Ru As As Ru As As Ru As As Ru As As Ru As As Ru As As Ru As As Ru As As Ru As As Ru As As Ru As As Ru As As Ru As As Ru As O Ga O O Ga O Ge O Ga O O Ga O O Ga O O Ga O Ge O Ga O O Ga O O Ga O O Ga O Ge O Ga O O Ga O O Ga O O Ga O Ge O Ga O O Ga O O Ga O O Ga O Ge O Ga O O Ga O O Ga O O Ga O Ge O Ga O O Ga O", "substrate_atoms": 72, "positions_from_the_learned_potential_A": [[-2.99, 9.95, 6.58], [-1.5, 8.22, 7.52], [-2.98, 6.39, 8.24], [-1.49, 9.08, 9.7], [-2.99, 5.44, 10.52], [-1.49, 7.2, 11.35], [-2.99, 9.93, 12.78], [-1.5, 8.14, 13.6], [-2.99, 6.35, 14.43], [-1.5, 9.07, 15.87], [-2.99, 5.43, 16.7], [-1.5, 7.22, 17.53], [-2.99, 9.93, 18.97], [-1.5, 8.14, 19.8], [-2.99, 6.35, 20.62], [-1.5, 9.07, 22.07], [-2.99, 5.43, 22.89], [-1.5, 7.22, 23.72], [-2.99, 9.93, 25.15], [-1.5, 8.16, 25.98], [-2.98, 6.35, 26.77], [-1.47, 9.08, 28.29], [-2.93, 5.49, 28.97], [-1.46, 7.24, 29.97], [0.0, 4.52, 6.58], [1.5, 2.79, 7.52], [0.01, 0.96, 8.24], [1.5, 3.65, 9.7], [-5.98, 5.44, 10.52], [-4.48, 7.2, 11.35], [0.0, 4.5, 12.78], [1.5, 2.71, 13.6], [0.0, 0.93, 14.43], [1.5, 3.64, 15.87], [0.0, 0.0, 16.7], [-4.49, 7.22, 17.53], [0.0, 4.5, 18.97], [1.5, 2.71, 19.8], [0.0, 0.93, 20.62], [1.5, 3.64, 22.07], [0.0, 0.0, 22.89], [-4.49, 7.22, 23.72], [-0.02, 4.48, 25.14], [1.49, 2.73, 25.98], [-0.02, 0.92, 26.81], [1.46, 3.81, 28.15], [-0.02, 0.07, 29.06], [-4.45, 7.23, 29.49], [-2.99, 4.52, 6.58], [-1.5, 2.79, 7.52], [0.01, 6.39, 8.24], [-1.49, 3.65, 9.7], [0.01, 5.44, 10.52], [-1.49, 1.77, 11.35], [-2.99, 4.5, 12.78], [-1.5, 2.71, 13.6], [-0.0, 6.35, 14.43], [-1.5, 3.64, 15.87], [0.0, 5.43, 16.7], [-1.5, 1.79, 17.53], [-2.99, 4.5, 18.97], [-1.5, 2.71, 19.8], [-0.0, 6.35, 20.62], [-1.5, 3.64, 22.07], [0.0, 5.43, 22.89], [-1.5, 1.79, 23.72], [-2.99, 4.48, 25.14], [-1.5, 2.71, 25.98], [-0.02, 6.36, 26.78], [-1.51, 3.62, 28.28], [-0.04, 5.5, 28.97], [-1.61, 1.81, 29.98], [-1.66, 6.01, 49.42], [-1.06, 7.45, 48.6], [-2.42, 8.24, 47.49], [0.24, 6.68, 47.29], [0.59, 4.6, 47.05], [2.36, 5.33, 47.13], [-2.1, 9.85, 46.44], [-2.11, 6.28, 45.67], [-0.39, 7.09, 45.4], [0.11, 4.9, 45.22], [-3.31, 8.8, 45.27], [1.43, 4.12, 44.14], [-0.52, 7.11, 43.47], [2.12, 5.51, 43.16], [-1.34, 5.79, 42.49], [-4.19, 3.87, 41.5], [-0.04, 5.04, 41.37], [1.91, 5.6, 41.25], [-3.83, 9.1, 40.97], [-2.34, 8.19, 40.35], [-0.83, 7.31, 39.75], [-0.58, 5.37, 39.46], [1.36, 5.94, 39.34], [-1.98, 9.81, 39.2], [2.66, 5.19, 38.22], [-0.8, 5.47, 37.55], [1.84, 3.87, 37.24], [-0.14, 6.88, 36.61], [-1.4, 7.64, 35.46], [1.16, 6.09, 35.46], [1.64, 3.95, 35.35], [-2.62, 10.17, 34.98], [-2.61, 6.58, 34.33], [-1.1, 5.69, 33.59], [0.65, 6.46, 33.63], [1.03, 4.33, 33.36], [-2.28, 8.18, 33.24], [-3.61, 9.0, 32.23], [-2.91, 10.34, 31.25], [-3.16, 3.3, 49.42], [-2.55, 4.73, 48.6], [-3.92, 5.52, 47.49], [-1.25, 3.96, 47.29], [-0.9, 1.89, 47.05], [0.87, 2.62, 47.13], [-3.6, 7.13, 46.44], [-3.61, 3.57, 45.67], [-1.89, 4.38, 45.4], [-1.39, 2.19, 45.22], [-4.8, 6.09, 45.27], [-0.07, 1.4, 44.14], [-2.01, 4.4, 43.47], [0.63, 2.79, 43.16], [-2.83, 3.08, 42.49], [-2.69, 6.58, 41.5], [-1.53, 2.33, 41.37], [0.41, 2.89, 41.25], [-5.33, 6.38, 40.97], [-3.83, 5.48, 40.35], [-2.32, 4.59, 39.75], [-2.08, 2.66, 39.46], [-0.14, 3.23, 39.34], [-3.47, 7.1, 39.2], [1.16, 2.48, 38.22], [-2.29, 2.76, 37.55], [0.34, 1.15, 37.24], [-1.64, 4.17, 36.61], [-2.9, 4.93, 35.46], [-0.33, 3.39, 35.47], [0.15, 1.23, 35.36], [-4.12, 7.45, 34.99], [-4.1, 3.86, 34.34], [-2.59, 2.98, 33.6], [-0.84, 3.74, 33.66], [-0.47, 1.62, 33.41], [-3.76, 5.46, 33.22], [-5.19, 6.21, 32.29], [-4.54, 7.68, 31.36]], "relaxed_positions_A": [[-2.99, 9.95, 6.58], [-1.5, 8.22, 7.52], [-2.98, 6.39, 8.24], [-1.49, 9.08, 9.7], [-2.99, 5.44, 10.52], [-1.49, 7.2, 11.35], [-2.99, 9.93, 12.78], [-1.5, 8.14, 13.6], [-2.99, 6.35, 14.43], [-1.5, 9.07, 15.87], [-2.99, 5.43, 16.7], [-1.5, 7.22, 17.53], [-2.99, 9.93, 18.97], [-1.5, 8.14, 19.8], [-2.99, 6.35, 20.62], [-1.5, 9.07, 22.07], [-2.99, 5.43, 22.89], [-1.5, 7.22, 23.72], [-2.99, 9.91, 25.15], [-1.5, 8.15, 25.99], [-2.98, 6.34, 26.77], [-1.48, 9.07, 28.3], [-2.92, 5.49, 28.96], [-1.47, 7.22, 30.03], [0.0, 4.52, 6.58], [1.5, 2.79, 7.52], [0.01, 0.96, 8.24], [1.5, 3.65, 9.7], [-5.98, 5.44, 10.52], [-4.48, 7.2, 11.35], [0.0, 4.5, 12.78], [1.5, 2.71, 13.6], [0.0, 0.93, 14.43], [1.5, 3.64, 15.87], [0.0, 0.0, 16.7], [-4.49, 7.22, 17.53], [0.0, 4.5, 18.97], [1.5, 2.71, 19.8], [0.0, 0.93, 20.62], [1.5, 3.64, 22.07], [0.0, 0.0, 22.89], [-4.49, 7.22, 23.72], [-0.02, 4.47, 25.14], [1.49, 2.71, 25.99], [-0.02, 0.91, 26.8], [1.48, 3.81, 28.14], [-0.03, 0.08, 29.05], [-4.44, 7.23, 29.46], [-2.99, 4.52, 6.58], [-1.5, 2.79, 7.52], [0.01, 6.39, 8.24], [-1.49, 3.65, 9.7], [0.01, 5.44, 10.52], [-1.49, 1.77, 11.35], [-2.99, 4.5, 12.78], [-1.5, 2.71, 13.6], [0.0, 6.35, 14.43], [-1.5, 3.64, 15.87], [0.0, 5.43, 16.7], [-1.5, 1.79, 17.53], [-2.99, 4.5, 18.97], [-1.5, 2.71, 19.8], [0.0, 6.35, 20.62], [-1.5, 3.64, 22.07], [0.0, 5.43, 22.89], [-1.5, 1.79, 23.72], [-2.99, 4.47, 25.14], [-1.49, 2.7, 25.99], [-0.02, 6.35, 26.79], [-1.51, 3.62, 28.28], [-0.06, 5.49, 28.97], [-1.59, 1.79, 30.0], [-1.68, 6.02, 49.44], [-1.07, 7.46, 48.62], [-2.43, 8.25, 47.5], [0.23, 6.69, 47.3], [0.58, 4.61, 47.07], [2.35, 5.34, 47.15], [-2.12, 9.86, 46.46], [-2.12, 6.3, 45.68], [-0.41, 7.1, 45.42], [0.09, 4.92, 45.23], [-3.32, 8.81, 45.29], [1.41, 4.13, 44.16], [-0.53, 7.13, 43.49], [2.11, 5.52, 43.18], [-1.35, 5.8, 42.51], [-4.2, 3.88, 41.52], [-0.05, 5.05, 41.38], [1.89, 5.62, 41.27], [-3.84, 9.11, 40.99], [-2.35, 8.21, 40.37], [-0.84, 7.32, 39.77], [-0.6, 5.38, 39.48], [1.34, 5.96, 39.36], [-1.99, 9.82, 39.22], [2.64, 5.2, 38.24], [-0.81, 5.49, 37.56], [1.83, 3.88, 37.25], [-0.14, 6.88, 36.6], [-1.4, 7.65, 35.48], [1.16, 6.1, 35.46], [1.65, 3.93, 35.34], [-2.62, 10.16, 35.04], [-2.61, 6.57, 34.35], [-1.09, 5.68, 33.61], [0.66, 6.44, 33.61], [1.06, 4.31, 33.37], [-2.29, 8.18, 33.27], [-3.6, 8.99, 32.22], [-2.9, 10.33, 31.25], [-3.17, 3.31, 49.44], [-2.57, 4.75, 48.62], [-3.93, 5.54, 47.5], [-1.27, 3.98, 47.3], [-0.92, 1.9, 47.07], [0.85, 2.63, 47.15], [-3.61, 7.15, 46.46], [-3.62, 3.58, 45.68], [-1.9, 4.39, 45.42], [-1.4, 2.2, 45.23], [-4.82, 6.1, 45.29], [-0.08, 1.42, 44.16], [-2.03, 4.41, 43.49], [0.61, 2.81, 43.18], [-2.85, 3.09, 42.51], [-2.71, 6.6, 41.52], [-1.55, 2.34, 41.38], [0.4, 2.9, 41.27], [-5.34, 6.4, 40.99], [-3.85, 5.5, 40.37], [-2.33, 4.61, 39.77], [-2.09, 2.67, 39.48], [-0.15, 3.25, 39.36], [-3.49, 7.11, 39.22], [1.15, 2.49, 38.24], [-2.31, 2.77, 37.56], [0.33, 1.17, 37.25], [-1.64, 4.18, 36.6], [-2.9, 4.93, 35.48], [-0.33, 3.4, 35.47], [0.15, 1.22, 35.35], [-4.11, 7.44, 35.05], [-4.1, 3.85, 34.35], [-2.58, 2.97, 33.62], [-0.83, 3.73, 33.63], [-0.44, 1.6, 33.43], [-3.77, 5.47, 33.24], [-5.18, 6.21, 32.28], [-4.53, 7.67, 31.33]], "largest_force_eV_per_A": 0.016}, "notes_on_the_results": {"warnings": ["The slab of Ga₄GeO₈ carries a field, by which its levels are put 0.28 eV lower at the interface than in its middle. The values are less sure for that.", "The joined cell has next to no gap in r²SCAN, so the offsets depend on how the states there are filled."]}, "run_times": ["structure search with the learned potential PET-MAD and D3 (150 atoms): 275 s on 16 vCPUs (AMD EPYC).", "r²SCAN+rVV10 potentials and edges of a bulk crystal in our DFT code, 2 runs (6 to 13 atoms): 9 to 10 s each on 16 vCPUs (AMD EPYC, Intel Xeon).", "HSE06 band edges of a bulk crystal in our DFT code, 2 runs (6 to 13 atoms): 8 to 13 s each on 16 vCPUs (AMD EPYC, Intel Xeon).", "r²SCAN+rVV10 relaxation of a slab in our DFT code, 3 runs (72 to 150 atoms): 134 to 524 s each on 16 vCPUs (Intel Xeon).", "r²SCAN+rVV10 single point of a slab in our DFT code, 3 runs (72 to 150 atoms): 73 to 275 s each on 16 vCPUs (Intel Xeon)."]}